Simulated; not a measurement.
{"formula": "Ag9BS6", "space_group": "P1", "property": "Seebeck coefficient against doping and temperature", "of": {"carriers": "electrons"}, "method": {"name": "Boltzmann equation at a constant relaxation time, on r²SCAN's bands with spin–orbit coupling", "program": "The DFT code and BoltzTraP2 26.3.1", "known_error": "In our tests on 18 doped crystals with gaps under 1 eV in r²SCAN, it missed 76 measured coefficients by 24 μV/K in the median, and nine in ten by under 100."}, "notes": ["BoltzTraP2 interpolated the bands from 449 k-points that symmetry leaves distinct, and misses further points near the edges by about 1 meV.", "Each mass is that of one parabolic band with as many electrons and the same conductivity or Seebeck coefficient. Those are of the electrons alone, and count the undoped crystal's own among them.", "The values without an axis are for grains of all orientations side by side. In so low a symmetry the axes are the conductivity's principal ones, which are found anew at each doping and temperature.", "While one sign of carrier conducts, the coefficient depends on how the relaxation time changes with energy, and not on its length. The second set of values has scattering in proportion to the density of states, which in doped crystals missed measurements by more, nearly always falling short, and sometimes had the wrong sign.", "The highest power factor is sought among the dopings of 10¹⁷ to 10²¹ per cm³ that give the coefficient the carriers' own sign, and leave the Fermi level within 0.5 eV of the gap.", "Doping only moves the Fermi level in the static crystal's bands, which is crude at 10²¹ per cm³. Phonon drag and polarons are left out, and whether the crystal can be so doped or so heated isn't calculated.", "The remaining notes are on the crystal's structure and ground state.", "r²SCAN puts Cu's and Ag's filled d levels too high, so such a compound's gap is typically 0.6 to 1.1 eV too narrow, and can close."], "caution": "Some of these results are doubtful; see the notes after them.", "values": {"net_doping_per_cm3": [1e+18, 1e+19, 1e+20, 1e+21], "seebeck_coefficient_microvolt_per_K": {"300 K": [-268, -105, -30, null], "600 K": [-360, -178, -60, null], "900 K": [-309, -228, -88, null]}, "seebeck_coefficient_with_scattering_by_density_of_states_microvolt_per_K": {"300 K": [-215, -64, -7, null], "600 K": [-300, -122, -18, null], "900 K": [-286, -165, -32, null]}, "seebeck_coefficient_by_axis_microvolt_per_K": {"best conducting": {"300 K": [-267, -103, -29, null], "600 K": [-358, -176, -58, null], "900 K": [-314, -225, -85, null]}, "second": {"300 K": [-270, -106, -31, null], "600 K": [-362, -181, -62, null], "900 K": [-306, -231, -92, null]}, "third": {"300 K": [-269, -105, -30, null], "600 K": [-360, -179, -60, null], "900 K": [-305, -228, -89, null]}}, "conductivity_over_relaxation_time_1e18_per_ohm_m_s": {"300 K": [0.15, 1.4, 9.9, null], "600 K": [0.14, 1.3, 9.6, null], "900 K": [0.29, 1.2, 9.3, null]}, "conductivity_over_relaxation_time_by_axis_1e18_per_ohm_m_s": {"best conducting": {"300 K": [0.19, 1.7, 11, null], "600 K": [0.17, 1.5, 11, null], "900 K": [0.34, 1.4, 10, null]}, "second": {"300 K": [0.14, 1.3, 9.8, null], "600 K": [0.13, 1.2, 9.5, null], "900 K": [0.28, 1.2, 9.2, null]}, "third": {"300 K": [0.13, 1.2, 8.7, null], "600 K": [0.12, 1.1, 8.5, null], "900 K": [0.26, 1.1, 8.2, null]}}, "undoped_seebeck_coefficient_microvolt_per_K": {"600 K": -436, "900 K": -301}, "undoped_seebeck_coefficient_with_scattering_by_density_of_states_microvolt_per_K": {"600 K": -490, "900 K": -309}, "undoped_seebeck_coefficient_by_axis_microvolt_per_K": {"best conducting": {"600 K": -460, "900 K": -311}, "second": {"600 K": -394, "900 K": -288}, "third": {"600 K": -450, "900 K": -301}}, "undoped_conductivity_over_relaxation_time_1e18_per_ohm_m_s": {"600 K": 0.016, "900 K": 0.23}, "undoped_conductivity_over_relaxation_time_by_axis_1e18_per_ohm_m_s": {"best conducting": {"600 K": 0.019, "900 K": 0.26}, "second": {"600 K": 0.016, "900 K": 0.22}, "third": {"600 K": 0.014, "900 K": 0.2}}, "undoped_carriers_of_each_sign_per_cm3": {"600 K": 1.1e+17, "900 K": 1.7e+18}, "fermi_level_above_the_conduction_band_bottom_eV": {"300 K": [-0.01, 0.09, 0.35, null], "600 K": [-0.09, 0.06, 0.34, null], "900 K": [-0.12, 0.01, 0.32, null]}, "conductivity_mass_in_electron_masses": {"300 K": [0.18, 0.2, 0.29, null], "600 K": [0.2, 0.22, 0.29, null], "900 K": [0.23, 0.24, 0.3, null]}, "seebeck_mass_in_electron_masses": {"300 K": [0.17, 0.18, 0.22, null], "600 K": [0.18, 0.18, 0.22, null], "900 K": [0.19, 0.19, 0.22, null]}, "highest_power_factor_over_relaxation_time_1e10_W_per_m_K2_s": {"300 K": 1.6, "600 K": 4.4, "900 K": 7.9}, "doping_at_that_power_factor_per_cm3": {"300 K": 6e+18, "600 K": 2e+19, "900 K": 4e+19}, "seebeck_coefficient_at_that_power_factor_microvolt_per_K": {"300 K": -134, "600 K": -133, "900 K": -135}, "gap_of_these_bands_eV": 0.63}, "structure": {"cell": {"a": 7.466, "b": 7.469, "c": 7.486, "alpha": 90.58, "beta": 119.22, "gamma": 119.44}, "sites": [["Ag", "1a", 0, 0, 0], ["Ag", "1a", 0.0145, 0.2612, 0.3816], ["Ag", "1a", 0.3261, 0.1055, 0.4981], ["Ag", "1a", 0.339, 0.3267, 0.8968], ["Ag", "1a", 0.4026, 0.7879, 0.3891], ["Ag", "1a", 0.5687, 0.5844, 0.6983], ["Ag", "1a", 0.7537, 0.389, 0.4617], ["Ag", "1a", 0.8292, 0.8147, 0.4182], ["Ag", "1a", 0.8626, 0.3636, 0.8887], ["B", "1a", 0.3856, 0.8637, 0.9057], ["S", "1a", 0.1652, 0.7628, 1.0017], ["S", "1a", 0.186, 0.7625, 0.5896], ["S", "1a", 0.3651, 0.3875, 0.3179], ["S", "1a", 0.5949, 0.7522, 1.0084], ["S", "1a", 0.6025, 0.1794, 0.0273], ["S", "1a", 0.8698, 0.1226, 0.6392]], "relaxed_in": "r²SCAN", "starting_structure": "a guess, made by putting other elements into another crystal's structure, and relaxing or resizing it with learned potentials"}, "ground_state": {"method": "r²SCAN", "program": "dft", "energy_above_hull_meV_per_atom": 0, "magnetic_order": "none"}, "notes_on_the_results": {"notes": ["The undoped crystal's own electrons and holes change the coefficient by 10 μV/K or more up to 10¹⁸ per cm³ at 900 K, and the second set's often at heavier doping and lower temperature too. Those values hang on the gap, and on giving electrons and holes the same relaxation time. r²SCAN usually makes a gap too narrow. HSE06 gives these bands a gap of 1.17 eV.", "The bands have a gap of 0.63 eV, against a gap of 0.66 eV without spin–orbit coupling.", "Within 0.3 eV of their bottom, the conduction bands have minima at Γ (one valley).", "The undoped values hang on the gap, and the coefficient above all on the assumption that electrons and holes have the same relaxation time. At 300 K the gap is too wide for the sums to give them.", "A null Seebeck coefficient at one doping is where the Fermi level would lie over 0.5 eV beyond the gap, which wasn't calculated."]}, "run_times": {"this_property": ["r²SCAN+SOC single point with band energies, 5 runs (16 atoms, 4×4×4 k-mesh): from 86 s (bands at 32 k-points) to 6.6 min (bands at 161 k-points) on 16 vCPUs (Intel Xeon), summing to 16 min.", "BoltzTraP2, band interpolation and Boltzmann transport (16 atoms, 16 bands, 449 irreducible k-points): 27 s on 4 vCPUs (Intel Xeon).", "BoltzTraP2, band interpolation and search for valleys (16 atoms, 16 bands, 449 irreducible k-points): 21 s on 4 vCPUs (Intel Xeon).", "Together these used 4.4 vCPU-hours."]}}